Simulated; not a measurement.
{"formula": "Y2As4O9", "space_group": "P-1", "property": "effective masses", "method": {"name": "r²SCAN without spin–orbit coupling or phonons, as the bare bands' conductivity masses, averaged over each edge's carriers at 300 K", "program": "The DFT code and BoltzTraP2 26.3.1", "known_error": "In our tests against HSE06 with spin–orbit coupling, r²SCAN's mean masses were 8% off for the electrons of 12 semiconductors and 13% off for the holes of nine, which were mostly too light."}, "notes": ["A carrier's mass is the harmonic mean over directions.", "The distance to the next band is the least at one k-point, among the states within 0.1 eV of the edge.", "Coordinates of k are in the reciprocal axes of the conventional cell.", "The remaining notes are on the crystal's structure and ground state.", "The gap in r²SCAN is typically 20 to 30% too narrow, by our tests."], "structure": {"cell": {"a": 6.7, "b": 7.444, "c": 9.613, "alpha": 95.73, "beta": 104.07, "gamma": 104.51}, "sites": [["Y", "2i", 0.2224, 0.0318, 0.409], ["Y", "2i", 0.2565, 0.5594, 0.3813], ["As", "2i", 0.1849, 0.2714, 0.0715], ["As", "2i", 0.2433, 0.4177, 0.7112], ["As", "2i", 0.3077, 0.8525, 0.7047], ["As", "2i", 0.3212, 0.743, 0.0846], ["O", "2i", 0.014, 0.729, 0.3332], ["O", "2i", 0.1001, 0.829, 0.0004], ["O", "2i", 0.1249, 0.6041, 0.645], ["O", "2i", 0.1274, 0.966, 0.6232], ["O", "2i", 0.1774, 0.5156, 0.1223], ["O", "2i", 0.2189, 0.247, 0.2528], ["O", "2i", 0.3427, 0.3743, 0.559], ["O", "2i", 0.3745, 0.8426, 0.2644], ["O", "2i", 0.4103, 0.8296, 0.5505]], "relaxed_in": "r²SCAN", "starting_structure": "a guess, made by putting other elements into another crystal's structure, and relaxing or resizing it with learned potentials"}, "values": {"electron_mass_mₑ": 2.0, "electron_masses_by_direction_mₑ": {"at 26° from the normal to the bc plane": 1.1, "at 8° from the normal to the ab plane": 3.2, "at 14° from b": 3.6}, "electron_density_of_states_mass_mₑ": 2.3, "effective_density_of_conduction_states_at_300_K_per_cm3": 8.6e+19, "conduction_bottom_at": "Γ", "distance_to_the_next_conduction_band_eV": 0.28, "hole_mass_mₑ": 2.0, "hole_masses_by_direction_mₑ": {"at 12° from the normal to the ab plane": 0.91, "at 15° from b": 3.7, "at 24° from the normal to the bc plane": 6.7}, "hole_density_of_states_mass_mₑ": 3.7, "effective_density_of_valence_states_at_300_K_per_cm3": 1.8e+20, "valence_top_at": "zone-boundary point k = (0.5, 0, 0)", "distance_to_the_next_valence_band_eV": 0.1}, "ground_state": {"method": "r²SCAN", "program": "dft", "energy_above_hull_meV_per_atom": 8, "magnetic_order": "none"}, "run_times": {"this_property": ["r²SCAN single point with band energies, 6 runs (30 atoms, 24 k-points): from 8 s (bands at 1 k-point) to 51 s (bands at 320 k-points) on 16 vCPUs (AMD EPYC), summing to 3.2 min.", "BoltzTraP2, band interpolation and Boltzmann transport (30 atoms, 6 bands, 592 irreducible k-points): 6 s on 4 vCPUs (AMD EPYC).", "Together these used 52 vCPU-minutes."]}}